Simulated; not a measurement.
{"material": "Pm-3m LaSn₃(100) on I-42m Zr₃GeO₈(001)", "family": "metals on semiconductors and insulators", "design": {"substrate": "Zr3GeO8", "film": "LaSn3", "fit": 1}, "method": "One abrupt interface between two stoichiometric slabs in vacuum, at 0 K, with the film strained to the substrate. Indices are on the axes of each space group's standard setting. Each crystal was relaxed beforehand in r²SCAN+rVV10 in VASP. The learned potential PET-MAD ranked its faces and endings, and with D3 chose the arrangement, and but for magnetic metals and some other magnets set the film's thinning and inner displacements and each slab's far face, which DFT holds as they are. r²SCAN+rVV10 in our DFT code (PAW, 480 eV, dipole correction) relaxed up to 6 Å on each side of the interface, and the same atoms of each slab alone, for up to three pairs of endings. The values are those of the pair with the highest work of separation less the cost of its two cuts, which is the potential's less what the bare slabs gain in DFT. Band edges are those of the unstrained bulk crystals in HSE06, plus any spin–orbit shift from r²SCAN in VASP, lined up by the atoms' potentials in each slab's middle, and followed to the interface along any field there.", "check_against_measurements": {"summary": "The barriers were compared with published measurements on 249 pairs, whatever face was measured and with a pair's two barriers related by its measured gap, and were 0.45 eV off for electrons and 0.53 for holes (root mean square), with the largest misses on wide gaps. Their differences between two substrates under one metal beat predicting none, though for electrons only narrowly without the gaps of over 5 eV, but those between two metals on one substrate didn't: they were 0.44 eV off against 0.38, though 70% of those measured at 0.2 eV or more had the right sign. The works were compared with those of 62 pairs, mostly from liquid drops on ceramics or glass and then raised by 28% (the median by which the solid metals' calculated surface energies exceed their liquids' measured surface tensions), and were 0.76 J/m² too high on average, most of all on nitrides, SiC and diamond, and their differences were worse than predicting none (1.04 against 0.54 J/m²). The dipole is unchecked. Where two metals' barriers were calculated to differ by 0.65 eV or more, the measured difference was typically a third of that, so a ranking of metals is the calculation's, and may not hold in real contacts. The 25 electron barriers that were calculated at 0.6 eV or less, with 1.5 eV or more for holes, were 0.5 eV too low on average. About a fifth of the library was added after this comparison: most of its magnets, ordered alloys and semimetals, every crystal of over 24 atoms, and those with Pr, Nd or a noble gas. Eleven electron barriers with those metals, seven of them Cr's, were then 0.77 eV off, or 0.43 without Cr on BN, which was 2.2 eV too low. Three more were stopped unfinished.", "properties": {"electron barrier": {"bar": "missed, with an error in a change of substrate of 0.63 eV, against a bar of 0.40 and 1.31 for predicting no change", "least_change_taken_as_resolved": "0.65 eV"}, "hole barrier": {"bar": "missed, with an error in a change of substrate of 0.80 eV, against a bar of 0.40 and 1.71 for predicting no change", "least_change_taken_as_resolved": "0.8 eV"}}, "failed": {"a barrier's change between two metals on one substrate": "an error of 0.44 eV, against a bar of 0.40 and 0.38 for predicting no change", "work of separation": "an error in a change of 1.04 J/m², against a bar of 0.45 and 0.54 for predicting no change"}}, "known_limit": "Against measurements of liquid metals on crystals with a gap, this method's works of separation did worse than predicting no change. They are those of ideal, clean faces, and can be many times the measured ones, above all on diamond, SiC and nitrides. Our DFT code often warns that a k-mesh, which is shifted off Γ, lacks the crystal's symmetry. For 107 bulk crystals with that warning, the HSE06 gaps were within 0.1 eV of VASP's. Its effect on the slabs is untested.", "warnings": ["Nothing tests how far the two crystals would react in time, or whether this interface could be grown. Other faces, endings or oxygen contents can give very different values."], "substrate": {"formula": "Zr3GeO8", "space_group": "I-42m", "lattice_lengths_A": [5.009, 5.009, 10.454], "face": "(001)", "cells_in_the_ending": 1, "outer_planes_before_relaxing": "O₂, Zr₂ at 1.0 Å, O₂ at 1.9 Å, O₂ at 2.6 Å", "on_the_relaxed_bare_face": "each element's outermost atom lies at a depth of 0.0 Å for O, 0.9 Å for Zr and 3.6 Å for Ge", "hse06_gap_eV": 5.72, "r2scan_rvv10_gap_without_spin_orbit_coupling_eV": 4.58, "spin_orbit_coupling_included": true, "bare_ionisation_energy_eV": 8.82, "bare_electron_affinity_eV": 3.11}, "film": {"formula": "LaSn3", "space_group": "Pm-3m", "lattice_lengths_A": [4.781, 4.781, 4.781], "face": "(100)", "cells_in_the_ending": 1, "outer_planes_before_relaxing": "LaSn, Sn₂ at 2.4 Å", "on_the_relaxed_bare_face": "each element's outermost atom lies at a depth of 0.0 Å for Sn and 0.1 Å for La", "note": "The lattice lengths are the unstrained crystal's, and the bare levels the strained film's.", "bare_work_function_eV": 3.19}, "fit": "1 cell of LaSn₃(100) on 1 of Zr₃GeO₈(001), with [001] along [100], in 25.1 Å² and 60 atoms; the film is strained by +4.8% and +4.8% in the plane and −4.5% along its normal", "values": {"electron_barrier_eV": 0.94, "hole_barrier_eV": 4.78, "work_of_separation_J_per_m2": 1.35, "shortest_distance_across_A": 2.44, "interface_dipole_eV": -0.85}, "standard_errors": {}, "definitions": {"electron_barrier_eV": "The substrate's conduction edge less the Fermi level.", "hole_barrier_eV": "The Fermi level less the substrate's valence edge.", "work_of_separation_J_per_m2": "The energy to part the interface into two relaxed slabs, with the film still strained.", "shortest_distance_across_A": "The shortest distance between an atom of the substrate and one of the film.", "interface_dipole_eV": "How far joining raises the film's levels against the substrate's, from where a common vacuum level puts them."}, "search": ["the learned potential PET-MAD, with D3's dispersion, relaxed 32 placings of 4 pairs of endings, and has a work of separation of 1.45 J/m² for this one", "Zr₃GeO₈ ends, before relaxing and in one cell of its face, in O₂, Zr₂ at 1.0 Å, O₂ at 1.9 Å, O₂ at 2.6 Å", "LaSn₃ ends, before relaxing and in one cell of its face, in LaSn, Sn₂ at 2.4 Å"], "other_endings": ["in the same DFT with Zr₃GeO₈ ending in O₂, ZrGe at 0.9 Å, O₂ at 1.9 Å, O₂ at 2.6 Å, which ranks 0.18 J/m² behind: electron barrier 0.96 eV, hole barrier 4.75 eV, dipole −0.71 eV and work of separation 1.17 J/m², with a bare ionisation energy of 8.66 eV for Zr₃GeO₈ and La–O nearest across (its joined cell's furthest atom, of O, moved 0.43 Å)", "in the same DFT with Zr₃GeO₈ ending in O₂, ZrGe at 0.9 Å, O₂ at 1.9 Å, O₂ at 2.6 Å and LaSn₃ ending in Sn₂, LaSn at 2.4 Å, which ranks 0.86 J/m² behind: electron barrier 0.77 eV, hole barrier 4.95 eV, dipole +0.73 eV and work of separation 0.47 J/m², with a bare ionisation energy of 8.66 eV for Zr₃GeO₈, a bare work function of 4.44 eV for LaSn₃ and Sn–O nearest across (its joined cell's furthest atom, of Sn, moved 0.67 Å)"], "bonding": "shortest distance across 2.44 Å (La–O, the film's atom first); contacts within 1.17 times their covalent radii and 0.7 Å of both atoms' shortest: La–O 8.0 per nm² at 2.44 Å", "structure": {"cell_A": [[5.009, 0.0, 0.0], [0.0, 5.009, 0.0], [0.0, 0.0, 48.0]], "symbols": "O O Zr Ge O O O O Zr Zr O O O O Zr Ge O O O O Zr Zr O O O O Zr Ge O O O O Zr Zr O O O O Zr Ge O O O O Zr Zr O O Sn Sn La Sn Sn Sn La Sn Sn Sn La Sn", "substrate_atoms": 48, "positions_from_the_learned_potential_A": [[3.66, 3.67, 7.24], [1.33, 1.34, 7.24], [5.0, 0.0, 8.18], [2.5, 2.51, 7.95], [3.58, 1.42, 8.91], [1.42, 3.58, 8.91], [0.96, 0.97, 9.84], [4.04, 4.04, 9.84], [5.01, 2.51, 10.73], [2.5, 0.0, 10.73], [3.48, 1.53, 11.66], [1.53, 3.48, 11.66], [1.07, 1.07, 12.42], [3.94, 3.94, 12.42], [2.5, 2.5, 13.36], [0.0, 0.0, 13.36], [1.07, 3.94, 14.3], [3.94, 1.07, 14.3], [3.49, 3.49, 15.02], [1.52, 1.52, 15.02], [2.5, 0.0, 15.97], [0.0, 2.5, 15.97], [0.99, 4.02, 16.93], [4.02, 0.99, 16.93], [3.57, 3.57, 17.65], [1.44, 1.44, 17.65], [0.0, 0.0, 18.59], [2.5, 2.5, 18.59], [3.57, 1.44, 19.53], [1.44, 3.57, 19.53], [0.99, 0.99, 20.25], [4.02, 4.02, 20.25], [0.0, 2.5, 21.2], [2.5, 0.0, 21.2], [3.5, 1.51, 22.19], [1.51, 3.5, 22.19], [1.08, 1.08, 22.92], [3.93, 3.93, 22.94], [2.51, 2.5, 23.8], [0.0, 0.0, 23.81], [1.07, 3.94, 24.77], [3.95, 1.06, 24.77], [3.46, 3.45, 25.61], [1.53, 1.53, 25.52], [2.45, 5.0, 26.41], [5.01, 2.45, 26.41], [0.95, 3.99, 27.38], [3.99, 0.95, 27.38], [2.46, 4.91, 40.76], [4.96, 2.47, 40.76], [4.96, 4.96, 38.31], [2.46, 2.45, 38.72], [2.46, 4.96, 36.13], [4.96, 2.46, 36.13], [4.96, 4.96, 33.84], [2.46, 2.46, 33.84], [2.51, 0.22, 31.58], [0.23, 2.5, 31.58], [4.96, 4.95, 29.36], [2.27, 2.26, 29.27]], "relaxed_positions_A": [[3.66, 3.67, 7.24], [1.33, 1.34, 7.24], [5.0, 0.0, 8.18], [2.5, 2.51, 7.95], [3.58, 1.42, 8.91], [1.42, 3.58, 8.91], [0.96, 0.97, 9.84], [4.04, 4.04, 9.84], [5.01, 2.51, 10.73], [2.5, 0.0, 10.73], [3.48, 1.53, 11.66], [1.53, 3.48, 11.66], [1.07, 1.07, 12.42], [3.94, 3.94, 12.42], [2.5, 2.5, 13.36], [0.0, 0.0, 13.36], [1.07, 3.94, 14.3], [3.94, 1.07, 14.3], [3.49, 3.49, 15.02], [1.52, 1.52, 15.02], [2.5, 0.0, 15.97], [0.0, 2.5, 15.97], [0.99, 4.02, 16.93], [4.02, 0.99, 16.93], [3.57, 3.57, 17.65], [1.44, 1.44, 17.65], [0.0, 0.0, 18.59], [2.5, 2.5, 18.59], [3.57, 1.44, 19.53], [1.44, 3.57, 19.53], [0.99, 0.99, 20.25], [4.02, 4.02, 20.25], [0.0, 2.5, 21.2], [2.5, 0.0, 21.2], [3.49, 1.52, 22.15], [1.52, 3.49, 22.15], [1.08, 1.07, 22.89], [3.93, 3.93, 22.89], [2.5, 2.5, 23.82], [0.0, -0.0, 23.81], [1.07, 3.94, 24.72], [3.94, 1.07, 24.72], [3.47, 3.47, 25.54], [1.54, 1.54, 25.54], [2.5, 5.0, 26.43], [5.01, 2.5, 26.43], [0.97, 4.03, 27.34], [4.03, 0.97, 27.34], [2.5, 4.95, 40.78], [4.99, 2.5, 40.77], [5.0, 5.0, 38.32], [2.5, 2.49, 38.73], [2.5, 5.0, 36.14], [5.0, 2.49, 36.14], [5.0, 5.0, 33.86], [2.5, 2.49, 33.86], [2.5, -0.03, 31.58], [-0.02, 2.5, 31.58], [5.0, 5.0, 29.36], [2.5, 2.49, 29.43]], "largest_force_eV_per_A": 0.065}, "run_times": ["structure search with the learned potential PET-MAD and D3 (60 atoms): 246 s on 16 vCPUs (AMD EPYC).", "r²SCAN+rVV10 potentials and edges of a bulk crystal in our DFT code (12 atoms): 9 s on 16 vCPUs (Intel Xeon).", "HSE06 band edges of a bulk crystal in our DFT code (12 atoms): 13 s on 16 vCPUs (AMD EPYC).", "r²SCAN+rVV10 relaxation of a slab in our DFT code, 7 runs (12 to 60 atoms): 22 to 877 s each on 16 vCPUs (AMD EPYC, Intel Xeon).", "r²SCAN+rVV10 single point of a slab in our DFT code, 7 runs (12 to 60 atoms): 19 to 100 s each on 16 vCPUs (AMD EPYC, Intel Xeon)."]}